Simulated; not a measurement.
{"formula": "Ca3Cu3Zn", "space_group": "Cmcm", "property": "Bader charges", "method": {"name": "r²SCAN, with Bader's analysis of the density", "program": "our DFT code", "known_error": "In our tests on over 100 crystals, our DFT code's and VASP's mean charges of an element differed by 0.01 e in the median, and by about 0.3 e at most, in perchlorates, where our DFT code's match a calculation with all the electrons."}, "notes": ["Sites are numbered by element in the order of the structure's list, and are given only where an element's atoms differ by 0.05 e or more.", "A Bader charge is not an oxidation state: in a salt it's usually smaller, and in an alloy it also counts how the atoms share the space.", "Our own script averages the atoms' charges, and gives any maximum of the density on a bond between two like atoms of a non-metal or metalloid to those atoms.", "Electrons between the atoms, as in an electride, count as an atom's unless the density has a maximum there."], "caution": "The crystal's structure or ground state is in some doubt; see the notes after the results.", "values": {"mean_charges_e": {"Ca": 1.29, "Cu": -1.08, "Zn": -0.63}, "charges_of_unlike_sites_e": {"Cu1": -1.39, "Cu2": -0.93}, "mean_basin_volumes_Å3": {"Ca": 15.8, "Cu": 26.1, "Zn": 24.8}}, "structure": {"cell": {"a": 4.214, "b": 10.643, "c": 13.43}, "sites": [["Ca", "4c", 0, 0.0113, 0.25], ["Ca", "8f", 0, 0.2755, 0.6053], ["Cu", "4c", 0, 0.3214, 0.25], ["Cu", "8f", 0, 0.4376, 0.0851], ["Zn", "4a", 0, 0, 0]], "relaxed_in": "r²SCAN", "starting_structure": "a guess, made by putting other elements into another crystal's structure, and relaxing or resizing it with learned potentials"}, "ground_state": {"method": "r²SCAN", "program": "our DFT code", "energy_above_hull_meV_per_atom": 0, "magnetic_order": "none"}, "notes_on_the_results": {"notes": ["The remaining notes are on the crystal's structure and ground state.", "Learned potentials relaxed some other structures of this formula and put them higher, and DFT didn't calculate them, so one may still be lower."]}, "run_times": {"this_property": ["Our DFT code, r²SCAN single point with Bader charges (14 atoms, 324 k-points): 16 s on 16 vCPUs (AMD EPYC)."]}}